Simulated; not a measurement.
{"series": "incorporation of an adatom, as the crystal changes (dopant: In; its sublattice: cation sites; face: (10-10); cover: none)", "what_changes": "the crystal", "about": "These values are gathered from the members' own records, and the series may have further members that aren't given here. A pair of members is compared in the methods that have both. The methods disagree on it if two put it in opposite orders, each by more than any stated margin, and it's otherwise too close to tell if one is within that margin. Signs are counted likewise. A percentage is null where the mean size is within the margin. Agreement between methods doesn't show that they're right.", "quantities": [{"quantity": "the incorporation energy, in eV", "methods_and_checks": ["Plane-wave PAW DFT on slabs in the DFT code, with no zero-point terms. A learned potential proposed the structures, r²SCAN+rVV10 converged them, and any other method is a single point on those. This sort of energy hasn't been checked against measurements. RPBE has no dispersion term, so can put a state that dispersion binds, as it does a large adsorbed molecule, far too high. The methods' agreement is therefore also counted without it."], "members": [{"member": "AlN", "r²SCAN+rVV10": 2.21, "HSE06-D3(BJ)": 2.28, "rev-vdW-DF2": 2.17, "RPBE": 2.25, "ωB97M-V": 2.23}, {"member": "GaN", "note": "Its own record lists a doubt.", "r²SCAN+rVV10": 0.85, "HSE06-D3(BJ)": 0.9, "rev-vdW-DF2": 0.84, "RPBE": 0.91}], "agreement": {"margin": 0.03, "all methods but RPBE": {"on_each_member's_sign": {"agree": 2, "disagree": 0}, "on_each_pair's_order": {"agree": 1, "disagree": 0}}, "all methods": {"on_each_member's_sign": {"agree": 2, "disagree": 0}, "on_each_pair's_order": {"agree": 1, "disagree": 0}}, "HSE06-D3(BJ) against r²SCAN+rVV10": {"on_each_member's_sign": {"agree": 2, "disagree": 0}, "on_each_pair's_order": {"agree": 1, "disagree": 0}, "mean_difference": 0.06, "mean_absolute_difference_as_percent_of_the_mean_size": 3.9, "mean_absolute_difference_in_changes_between_members_as_percent_of_their_mean_size": 1.5}, "rev-vdW-DF2 against r²SCAN+rVV10": {"on_each_member's_sign": {"agree": 2, "disagree": 0}, "on_each_pair's_order": {"agree": 1, "disagree": 0}, "mean_difference": -0.025, "mean_absolute_difference_as_percent_of_the_mean_size": 1.6, "mean_absolute_difference_in_changes_between_members_as_percent_of_their_mean_size": 2.2}, "RPBE against r²SCAN+rVV10": {"on_each_member's_sign": {"agree": 2, "disagree": 0}, "on_each_pair's_order": {"agree": 1, "disagree": 0}, "mean_difference": 0.05, "mean_absolute_difference_as_percent_of_the_mean_size": 3.3, "mean_absolute_difference_in_changes_between_members_as_percent_of_their_mean_size": 1.5}}}]}